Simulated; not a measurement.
{"material": "Fm-3m PbSe(100) on I4/mcm RbN₃(001)", "family": "junctions of semiconductors and insulators", "design": {"substrate": "RbN3", "film": "PbSe", "fit": 1}, "method": "One abrupt interface between two stoichiometric slabs in vacuum, at 0 K, with the film strained to the substrate. Indices are on the axes of each space group's standard setting. Each crystal was relaxed beforehand in r²SCAN+rVV10 in VASP. The learned potential PET-MAD ranked its faces and endings, and with D3 chose the arrangement, and but for magnetic metals and some other magnets set the film's thinning and inner displacements and each slab's far face, which DFT holds as they are. r²SCAN+rVV10 in our DFT code (PAW, 480 eV, dipole correction) relaxed up to 6 Å on each side of the interface, and the same atoms of each slab alone, for up to three pairs of endings. The values are those of the pair with the highest work of separation less the cost of its two cuts, which is the potential's less what the bare slabs gain in DFT. Band edges are those of the unstrained bulk crystals in HSE06, plus any spin–orbit shift, lined up by the atoms' potentials in each slab's middle, and followed to the interface along any field there. The spin–orbit shifts of PbSe are HSE06's own, on that build. They're how far the whole zone's edges move, against the mean potential, when the coupling is turned on. The spin–orbit shifts of RbN₃ are from r²SCAN in VASP.", "check_against_measurements": {"summary": "The valence offsets were compared with published measurements on 103 pairs, whatever face was measured, and the conduction offsets on 40, many of them derived from measured gaps. They were 0.91 and 0.93 eV off (root mean square). Half of the valence offsets were within 0.38 eV, but 19 missed by over 1 eV, and the worst by 3.9 eV. Sorted afterwards, those with a face that is said to be made neutral by a partly filled plane, or with a warning of a field, did no better than predicting no change, and those with a gap of over 6 eV were about 1.2 eV off. The work and the dipole are unchecked. About a fifth of the library was added after this comparison: most of its magnets, ordered alloys and semimetals, every crystal of over 24 atoms, and those with Pr, Nd or a noble gas.", "properties": {"valence offset": {"bar": "missed, with a mean error in a change of 0.92 eV, against a bar of 0.35 and 1.76 for predicting no change", "least_change_taken_as_resolved": "0.95 eV"}, "conduction offset": {"bar": "missed, with a mean error in a change of 0.70 eV, against a bar of 0.35 and 1.42 for predicting no change", "least_change_taken_as_resolved": "0.95 eV"}}}, "known_limit": "Our DFT code often warns that a k-mesh, which is shifted off Γ, lacks the crystal's symmetry. For 107 bulk crystals with that warning, the HSE06 gaps were within 0.1 eV of VASP's. Its effect on the slabs is untested.", "warnings": ["Nothing tests how far the two crystals would react in time, or whether this interface could be grown. Other faces, endings or oxygen contents can give very different values."], "caution": "Some of these results are doubtful; see the notes after them.", "substrate": {"formula": "RbN3", "space_group": "I4/mcm", "lattice_lengths_A": [6.255, 6.255, 7.357], "face": "(001)", "cells_in_the_ending": 1, "outer_planes_before_relaxing": "N₃, Rb₂ at 1.8 Å (the cut goes through a plane of N₆, and leaves it partly filled, with N₃)", "on_the_relaxed_bare_face": "each element's outermost atom lies at a depth of 0.0 Å for N and 1.5 Å for Rb", "hse06_gap_eV": 5.56, "r2scan_rvv10_gap_without_spin_orbit_coupling_eV": 4.67, "spin_orbit_coupling_included": true, "bare_ionisation_energy_eV": 6.99, "bare_electron_affinity_eV": 1.43}, "film": {"formula": "PbSe", "space_group": "Fm-3m", "lattice_lengths_A": [6.145, 6.145, 6.145], "face": "(100)", "cells_in_the_ending": 1, "outer_planes_before_relaxing": "PbSe, PbSe at 3.1 Å", "on_the_relaxed_bare_face": "each element's outermost atom lies at a depth of 0.0 Å for Se and 0.1 Å for Pb", "note": "The lattice lengths are the unstrained crystal's, and the bare levels the strained film's.", "hse06_gap_eV": 0.15, "r2scan_rvv10_gap_without_spin_orbit_coupling_eV": 0.57, "spin_orbit_coupling_included": true, "bare_ionisation_energy_eV": 4.6, "bare_electron_affinity_eV": 4.44}, "fit": "2 cells of PbSe(100) on 1 of RbN₃(001), with [010] along [010], in 39.1 Å² and 72 atoms; the film is strained by +1.8% and +1.8% in the plane and −0.3% along its normal", "values": {"valence_offset_eV": 2.67, "conduction_offset_eV": -2.74, "work_of_separation_J_per_m2": 0.35, "shortest_distance_across_A": 2.86, "interface_dipole_eV": 0.28, "alignment": "straddling (type I), with the lower conduction edge in PbSe and the higher valence edge in PbSe"}, "standard_errors": {}, "definitions": {"valence_offset_eV": "The film's valence edge less the substrate's.", "conduction_offset_eV": "The film's conduction edge less the substrate's.", "work_of_separation_J_per_m2": "The energy to part the interface into two relaxed slabs, with the film still strained.", "shortest_distance_across_A": "The shortest distance between an atom of the substrate and one of the film.", "interface_dipole_eV": "How far joining raises the film's levels against the substrate's, from where a common vacuum level puts them."}, "search": ["the learned potential PET-MAD, with D3's dispersion, relaxed 32 placings of 2 pairs of endings, and has a work of separation of 0.40 J/m² for this one", "RbN₃ ends, before relaxing and in one cell of its face, in N₃, Rb₂ at 1.8 Å (the cut goes through a plane of N₆, and leaves it partly filled, with N₃)", "PbSe ends, before relaxing and in one cell of its face, in PbSe, PbSe at 3.1 Å"], "other_endings": ["in the same DFT with RbN₃ ending in Rb, N₆ at 1.8 Å (the cut goes through a plane of Rb₂, and leaves it partly filled, with Rb), which ranks 0.15 J/m² behind: valence offset +0.79 eV, conduction offset −4.61 eV, dipole +1.93 eV and work of separation 0.21 J/m², with a bare ionisation energy of 3.45 eV for RbN₃ and Pb–N nearest across (its joined cell's furthest atom, of N, moved 1.00 Å)"], "bonding": "shortest distance across 2.86 Å (Pb–N, the film's atom first); contacts within 1.17 times their covalent radii and 0.7 Å of both atoms' shortest: none", "structure": {"cell_A": [[6.255, 0.0, 0.0], [0.0, 6.255, 0.0], [0.0, 0.0, 56.0]], "symbols": "N N N Rb Rb N N N N N N Rb Rb N N N N N N Rb Rb N N N N N N Rb Rb N N N N N N Rb Rb N N N Pb Se Pb Se Pb Se Pb Se Pb Se Pb Se Pb Se Pb Se Pb Se Pb Se Pb Se Pb Se Pb Se Pb Se Pb Se Pb Se", "substrate_atoms": 40, "positions_from_the_learned_potential_A": [[3.14, 6.25, 7.11], [2.31, 0.82, 7.11], [3.98, 5.42, 7.11], [0.01, 6.25, 8.64], [3.13, 3.13, 8.64], [0.01, 3.13, 10.54], [3.13, 6.25, 10.47], [5.43, 3.96, 10.54], [0.84, 2.29, 10.53], [2.3, 5.42, 10.47], [3.96, 0.83, 10.47], [3.13, 3.13, 12.39], [0.0, 0.0, 12.39], [3.13, 0.0, 14.23], [0.0, 3.13, 14.23], [2.29, 0.84, 14.23], [3.96, 5.42, 14.23], [5.42, 2.29, 14.23], [0.84, 3.96, 14.23], [0.0, 0.0, 16.07], [3.13, 3.13, 16.07], [0.0, 3.13, 17.91], [3.13, 0.0, 17.91], [5.42, 3.96, 17.91], [0.84, 2.29, 17.91], [2.29, 5.42, 17.91], [3.96, 0.84, 17.91], [3.13, 3.13, 19.75], [6.25, 0.0, 19.75], [3.13, 6.25, 21.7], [6.24, 3.11, 21.66], [2.3, 0.82, 21.69], [3.97, 5.42, 21.7], [5.42, 2.28, 21.68], [0.82, 3.95, 21.65], [0.02, 6.22, 23.48], [3.1, 3.13, 23.46], [3.21, 0.08, 24.97], [2.4, 5.49, 24.94], [4.03, 0.92, 25.0], [1.62, 1.64, 48.83], [1.63, 4.74, 48.89], [1.63, 4.75, 46.02], [1.63, 1.61, 45.98], [1.63, 1.63, 42.79], [1.63, 4.76, 42.79], [1.63, 4.76, 39.72], [1.63, 1.63, 39.72], [1.63, 1.63, 36.66], [1.63, 4.76, 36.66], [1.63, 4.76, 33.6], [1.63, 1.63, 33.6], [1.6, 1.64, 30.4], [1.63, 4.75, 30.5], [1.6, 4.85, 27.54], [1.51, 1.59, 27.47], [4.75, 4.77, 48.83], [4.76, 1.62, 48.89], [4.76, 1.62, 46.02], [4.76, 4.74, 45.98], [4.75, 4.76, 42.79], [4.75, 1.63, 42.79], [4.75, 1.63, 39.72], [4.75, 4.76, 39.72], [4.75, 4.76, 36.66], [4.75, 1.63, 36.66], [4.75, 1.63, 33.6], [4.75, 4.76, 33.6], [4.78, 4.74, 30.39], [4.75, 1.61, 30.51], [4.8, 1.62, 27.55], [4.88, 4.71, 27.45]], "relaxed_positions_A": [[3.14, 6.25, 7.11], [2.31, 0.82, 7.11], [3.98, 5.42, 7.11], [0.01, 6.25, 8.64], [3.13, 3.13, 8.64], [0.01, 3.13, 10.54], [3.13, 6.25, 10.47], [5.43, 3.96, 10.54], [0.84, 2.29, 10.53], [2.3, 5.42, 10.47], [3.96, 0.83, 10.47], [3.13, 3.13, 12.39], [0.0, 0.0, 12.39], [3.13, 0.0, 14.23], [0.0, 3.13, 14.23], [2.29, 0.84, 14.23], [3.96, 5.42, 14.23], [5.42, 2.29, 14.23], [0.84, 3.96, 14.23], [0.0, 0.0, 16.07], [3.13, 3.13, 16.07], [0.0, 3.13, 17.91], [3.13, 0.0, 17.91], [5.42, 3.96, 17.91], [0.84, 2.29, 17.91], [2.29, 5.42, 17.91], [3.96, 0.84, 17.91], [3.13, 3.13, 19.76], [6.25, -0.0, 19.76], [3.13, 6.25, 21.62], [6.24, 3.11, 21.6], [2.3, 0.83, 21.62], [3.96, 5.42, 21.62], [5.41, 2.28, 21.62], [0.82, 3.94, 21.58], [0.02, 6.21, 23.48], [3.09, 3.14, 23.47], [3.21, 0.08, 24.85], [2.38, 5.5, 24.83], [4.04, 0.91, 24.88], [1.63, 1.64, 48.8], [1.64, 4.74, 48.86], [1.64, 4.75, 45.99], [1.63, 1.61, 45.95], [1.63, 1.63, 42.76], [1.63, 4.76, 42.76], [1.63, 4.76, 39.69], [1.63, 1.63, 39.69], [1.63, 1.63, 36.63], [1.63, 4.76, 36.63], [1.63, 4.76, 33.57], [1.63, 1.63, 33.57], [1.62, 1.65, 30.41], [1.65, 4.76, 30.47], [1.66, 4.78, 27.54], [1.59, 1.66, 27.42], [4.75, 4.77, 48.8], [4.76, 1.62, 48.86], [4.77, 1.62, 45.99], [4.76, 4.74, 45.95], [4.76, 4.76, 42.76], [4.76, 1.63, 42.76], [4.76, 1.63, 39.69], [4.76, 4.76, 39.69], [4.76, 4.76, 36.63], [4.76, 1.63, 36.63], [4.76, 1.63, 33.57], [4.76, 4.76, 33.57], [4.78, 4.75, 30.41], [4.75, 1.62, 30.48], [4.75, 1.66, 27.55], [4.8, 4.69, 27.42]], "largest_force_eV_per_A": 0.069}, "notes_on_the_results": {"warnings": ["RbN₃'s bare levels, and so the dipole, are those of its partly filled plane, and may be far from a real surface's. So may the line-up, where the crystals hardly bond.", "Spin–orbit coupling may close or invert PbSe's gap, so its edges may be out by a few tenths of an eV.", "The comparison with measurements had no search of the whole zone, and took every spin–orbit shift from r²SCAN, so it doesn't test how the edges of PbSe are found here."]}, "run_times": ["structure search with the learned potential PET-MAD and D3 (72 atoms): 150 s on 16 vCPUs (Intel Xeon).", "r²SCAN+rVV10 potentials and edges of a bulk crystal in our DFT code, 2 runs (2 to 8 atoms): 4 to 7 s each on 16 vCPUs (AMD EPYC).", "HSE06 band edges of a bulk crystal in our DFT code, 2 runs (2 to 8 atoms): 6 to 7 s each on 16 vCPUs (AMD EPYC).", "r²SCAN+rVV10 relaxation of a slab in our DFT code, 5 runs (32 to 72 atoms): 52 to 436 s each on 16 vCPUs (AMD EPYC).", "r²SCAN+rVV10 single point of a slab in our DFT code, 5 runs (32 to 72 atoms): 15 to 143 s each on 16 vCPUs (AMD EPYC, Intel Xeon).", "HSE06 band edges of RbN₃, at listed points and over the zone, in our DFT code (8 atoms): 10 s on 16 vCPUs (AMD EPYC).", "HSE06 band edges of PbSe, at listed points and over the zone, in our DFT code (2 atoms): 9 s on 16 vCPUs (Intel Xeon).", "HSE06 band edges of PbSe over the zone, without and with spin–orbit coupling, each started from r²SCAN, in our DFT code (2 atoms): 41 s on 16 vCPUs (Intel Xeon)."]}